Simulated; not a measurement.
{"property": "cleavage with guests", "host": "Cu", "host_structure": "fcc", "plane": "(1 1 1)", "guest": "Mn on Cu sites", "coverage": "4.52 per nm², which is 1 in 4 of the plane's own cells", "series": ["The cleavage of fcc Cu on (1 1 1), with guests on Cu sites, 1 in 4 cells", "The cleavage of fcc Cu on (1 1 1), with Mn on Cu sites"], "definition": "The guests lie in an ordered sheet at the cut. The work of separation is the energy to part the crystal at a cut, per unit area, and so is the sum of the two new faces' energies. The rigid one moves the two sides apart with no atom relaxed, and the traction is its slope with the opening. The relaxed work's change for each guest is the guest's energy on the new face less that in the crystal, which is the segregation energy in Rice and Wang's theory of embrittlement. A negative one weakens the crystal. The number of guests is fixed, as in a fast fracture, and every cell is neutral. The relaxed work takes them from their lowest form in the crystal to their lowest on a face, and the rigid one parts the crystal as it has relaxed around them. The rigid values are those of one cut. The cut one layer further along, or one that leaves the guests on the other half, can be weaker. Other defects of the same atoms in the crystal, such as an interstitial guest beside a vacancy, weren't searched, and may be lower. The z axis is the plane's normal, so a slab's upper face is (1 1 1).", "method": "r²SCAN in VASP 6.6.1 (a patched build), on 28 sites that are 14.4 Å thick, in a cell of 5.05 × 5.05 Å at 60°, with about 12.5 Å of vacuum once they're apart. The learned potential PET-MAD ranked the plane's cuts, of which r²SCAN's lowest was taken, and searched the clean faces for a reconstruction in this cell. It then relaxed the guest from the faces' outermost Cu sites, and from each sort of Cu site in the crystal, in 22 relaxations. r²SCAN relaxed the lowest forms, and every value and structure here is DFT's. In the crystal the plane's lattice and the cell's lean were held, and its height relaxed on the coarser mesh, so the traction at no opening isn't quite zero. The guest started from 10.5 and 3.5 μB, which VASP spreads over all its valence electrons, so that its d shell gets under half. Proposed forms in which a layer peels off, or a whole dense plane of a clean face slides onto other sites, were left out, since in a metastable crystal they begin another phase. The slab's middle, with 4 of its atoms, was held as in the crystal. The rest was relaxed on 36 k-points, and the energy is on 108 k-points, with Methfessel–Paxton smearing of 0.3 eV and, where its faces differ, a dipole correction. A relaxation had that only if the slab has a gap and its two vacuum levels differ by over 1 eV. The closed cell has the same points in the plane, and its cut was opened by lengthening its third vector, with fewer points along that as it opens, which can move the curve's tail by up to 3% of the work. All values are from plane waves to 600 eV and the PAW datasets Cu_GW and Mn_sv_GW. Stresses were corrected for the basis's Pulay stress. The clean cells were run without spin. PBEsol, RPBE and r²SCAN+rVV10 repeated the key energies, and the traction at r²SCAN's peak, as single points on its structures, strained to their own lattices, but for r²SCAN+rVV10, which is on r²SCAN's. The other functionals had the starting moments of r²SCAN's magnetic states, and tried no others. Bader's charges are from critic2. Neighbours are listed out to 3.08 Å, or to 1.22 times the nearest one's distance if that is more, and gaps are those on the k-mesh. There is no spin–orbit coupling, zero-point motion or temperature.", "known_errors": "On the cases calculated so far, the main method missed its check against published measurements, most of them taken from abstracts or at second hand: against solutes' measured enthalpies of segregation to elements' surfaces, the sign was right in 63 of 69. The size was off by 85% (0.33 eV) at the median of 30, and typically 1.7 times the measured one, and the order was right in 87% of the pairs whose measurements differ by over 30%. In a few tests, a finer k-mesh, a thicker slab or single points in a second code, our DFT code, moved a guest's change in the relaxed work by about 0.01 eV, or under 1% of its cell's work. A harder search of 9 random cases moved none by over 0.01 eV. Those forms are included, but a face, or a guest on a site, may have a lower one too. The changes in the rigid work and the traction depend far more on the guest's form, and on how it lies to the cut: with N in AlN, two equally low forms give the first as 0.0 and −1.0 eV. ", "change_in_the_relaxed_work_eV_per_guest": {"r2SCAN": -0.21, "PBEsol": -0.02, "RPBE": 0.0, "r2SCAN+rVV10": -0.22}, "agreement_on_that_change": "A method is within 0.03 eV of zero, so the sign is unsure. The methods span 0.22 eV, or 196% of their mean size.", "change_in_the_relaxed_work_percent": {"r2SCAN": -4.8, "PBEsol": -0.5, "RPBE": 0.0, "r2SCAN+rVV10": -4.3}, "change_in_the_rigid_work_eV_per_guest": {"r2SCAN": -0.13, "PBEsol": -0.01, "RPBE": 0.01, "r2SCAN+rVV10": -0.14}, "change_in_the_peak_traction_percent": {"r2SCAN": -3.1, "PBEsol": -0.8, "RPBE": -1.0, "r2SCAN+rVV10": -3.0}, "agreement_on_the_traction's_change": "A method is within 1.5 percentage points of zero, so the sign is unsure. The methods span 2.3 percentage points, or 116% of their mean size.", "relaxed_work_of_separation_J_per_m2": {"with_guests": {"r2SCAN": 2.99, "PBEsol": 3.27, "RPBE": 2.22, "r2SCAN+rVV10": 3.56}, "clean": {"r2SCAN": 3.14, "PBEsol": 3.29, "RPBE": 2.22, "r2SCAN+rVV10": 3.72}}, "peak_traction_GPa": {"with_guests": {"r2SCAN": 21.6, "PBEsol": 23.5, "RPBE": 17.2, "r2SCAN+rVV10": 23.3}, "clean": {"r2SCAN": 22.2, "PBEsol": 23.7, "RPBE": 17.3, "r2SCAN+rVV10": 24.0}}, "cut": {"bonds_broken_in_the_cell": "12 Cu–Cu of 2.53 Å", "outermost_atoms": "4 Cu on both faces", "gap_between_its_atomic_planes_ang": 2.06}, "perfect_crystal_r2SCAN": {"space_group": "Fm-3m (225)", "conventional_cell_to_which_the_indices_refer": {"a_ang": 3.573}, "atoms": [{"element": "Cu", "neighbours_ang": "12 Cu at 2.527", "bader_charge_e": 0.0}]}, "guest_in_the_crystal_r2SCAN": {"distance_from_the_cut's_middle_ang": 1.06, "neighbours_ang": "6 Cu at 2.527, 6 Cu at 2.575", "bader_charge_e": 0.69, "moment_muB": 3.82, "expansion_along_the_normal_ang": 0.1, "starts_on_the_coarser_mesh": [{"start": "one of the search's, from 10.5 μB on the guest", "ended": "as the one given"}, {"start": "one of the search's, from 3.5 μB on the guest", "energy_eV": 0.0}], "structure": {"cell_ang": [[5.053, 0.0, 0.0], [2.527, 4.376, 0.0], [-2.527, -1.459, 14.54]], "atoms_ang": ["Cu 1.263 0.729 1.044", "Cu 2.525 1.458 3.132", "Cu 3.790 2.188 5.197", "Cu 5.052 2.917 7.262", "Cu 6.317 3.647 9.314", "Cu 7.572 4.372 11.386", "Cu 2.518 2.922 1.077", "Cu 3.790 3.649 3.132", "Cu 5.052 4.377 5.200", "Cu 6.317 5.107 7.262", "Cu 7.578 5.836 9.331", "Cu 8.844 6.574 11.386", "Cu 10.107 7.294 13.501", "Cu 3.790 0.720 1.077", "Cu 5.056 1.458 3.132", "Cu 6.317 2.187 5.200", "Cu 7.582 2.917 7.262", "Cu 8.844 3.645 9.331", "Cu 10.115 4.372 11.386", "Cu 11.370 5.106 13.501", "Cu 5.062 2.922 1.077", "Cu 6.317 3.647 3.149", "Cu 7.582 4.377 5.200", "Cu 8.844 5.106 7.266", "Cu 10.109 5.836 9.331", "Cu 11.370 6.565 11.419", "Cu 12.634 7.294 13.501", "Mn 8.844 5.106 13.501"]}}, "guest_on_a_face_r2SCAN": {"face": "upper", "height_over_the_host's_outermost_atom_ang": 0.28, "neighbours_ang": "6 Cu at 2.542, 3 Cu at 2.726", "bader_charge_e": 0.66, "moment_muB": 4.03, "work_function_eV": {"upper_face": 4.65, "lower_face": 4.85}, "moment_muB_per_cell": 4.52, "starts_on_the_coarser_mesh": [{"start": "one of the search's, from 10.5 μB on the guest", "ended": "as the one given"}, {"start": "one of the search's, from 3.5 μB on the guest", "energy_eV": 0.0}], "structure": {"cell_ang": [[5.053, 0.0, 0.0], [2.527, 4.376, 0.0], [0.0, 0.0, 24.9]], "atoms_ang": ["Cu 1.263 0.728 6.291", "Cu 2.526 1.458 8.334", "Cu 3.790 2.187 10.383", "Cu 5.053 2.917 12.439", "Cu 6.317 3.646 14.501", "Cu 7.588 4.380 16.555", "Cu 2.526 2.917 6.292", "Cu 3.790 3.646 8.334", "Cu 5.054 4.375 10.384", "Cu 6.317 5.105 12.439", "Cu 7.580 5.834 14.499", "Cu 8.843 6.555 16.555", "Cu 10.110 7.291 18.587", "Cu 3.790 0.728 6.292", "Cu 5.053 1.458 8.334", "Cu 6.317 2.188 10.384", "Cu 7.580 2.917 12.439", "Cu 8.843 3.646 14.499", "Cu 10.099 4.380 16.555", "Cu 11.370 5.108 18.587", "Cu 5.054 2.917 6.292", "Cu 6.317 3.646 8.334", "Cu 7.580 4.375 10.384", "Cu 8.843 5.105 12.439", "Cu 10.106 5.834 14.499", "Cu 11.370 6.564 16.539", "Cu 12.630 7.291 18.587", "Mn 8.843 5.105 18.863"]}}, "clean_slab_r2SCAN": {"work_function_eV": 4.85, "largest_move_from_the_crystal's_sites_ang": 0.03}, "rigid_opening_with_guests_r2SCAN": {"columns": ["opening_ang", "energy_J_per_m2", "traction_GPa", "largest_moment_muB"], "rows": ["0 | 0.0 | 0.31 | 3.82", "0.25 | 0.268 | 17.9 | 3.88", "0.45 | 0.673 | 21.4 | 3.91", "0.49 | 0.758 | 21.6 | 3.91", "0.65 | 1.096 | 20.6 | 3.93", "0.9 | 1.571 | 17.3 | 3.94", "1.4 | 2.254 | 10.4 | 3.95", "2.2 | 2.792 | 3.98 | 3.95", "apart | 3.056 | – | 3.95"]}, "rigid_opening_clean_r2SCAN": {"columns": ["opening_ang", "energy_J_per_m2", "traction_GPa"], "rows": ["0 | 0.0 | -0.19", "0.25 | 0.274 | 18.7", "0.45 | 0.694 | 22.2", "0.65 | 1.133 | 21.2", "0.9 | 1.622 | 17.8", "1.4 | 2.318 | 10.5", "2.2 | 2.866 | 4.09", "apart | 3.148 | –"]}, "run_times": ["r²SCAN relaxation of the crystal, in VASP (1 atoms): 227 s on 16 vCPUs (AMD EPYC).", "a search of cuts and their faces on the learned potential PET-MAD (7 atoms): 66 s on 16 vCPUs (Intel Xeon).", "r²SCAN relaxation of a slab, in VASP (7 atoms): 104 s on 16 vCPUs (AMD EPYC).", "r²SCAN relaxation of a slab, from a shake, in VASP (7 atoms): 236 s on 16 vCPUs (AMD EPYC).", "a search of faces in a wider cell on the learned potential PET-MAD (28 atoms): 185 s on 16 vCPUs (AMD EPYC).", "r²SCAN relaxation of a slab, in VASP, 3 runs (28 atoms): 208 to 1,792 s each on 32 vCPUs (AMD EPYC).", "r²SCAN relaxation of a slab, from a shake, in VASP (28 atoms): 1,334 s on 32 vCPUs (AMD EPYC).", "a search of a guest's sites on the learned potential PET-MAD (28 atoms): 120 s on 16 vCPUs (AMD EPYC).", "r²SCAN single point of the closed cell, in VASP, 3 runs (28 atoms): 262 to 2,371 s each on 32 vCPUs (AMD EPYC, Intel Xeon).", "r²SCAN single point of a slab, in VASP, 4 runs (28 atoms): 342 to 1,824 s each on 32 vCPUs (AMD EPYC).", "r²SCAN single point of a partly opened cut, in VASP, 13 runs (28 atoms): 322 to 1,490 s each on 32 vCPUs (AMD EPYC, Intel Xeon).", "PBEsol relaxation of the crystal, in VASP (1 atoms): 38 s on 16 vCPUs (AMD EPYC).", "PBEsol single point of the closed cell, in VASP, 2 runs (28 atoms): 480 to 845 s each on 32 vCPUs (AMD EPYC).", "PBEsol single point of a slab, in VASP, 4 runs (28 atoms): 281 to 1,204 s each on 32 vCPUs (AMD EPYC).", "PBEsol single point of a partly opened cut, in VASP, 2 runs (28 atoms): 206 to 553 s each on 32 vCPUs (AMD EPYC).", "RPBE relaxation of the crystal, in VASP (1 atoms): 43 s on 16 vCPUs (AMD EPYC).", "RPBE single point of the closed cell, in VASP, 2 runs (28 atoms): 441 to 1,034 s each on 32 vCPUs (AMD EPYC).", "RPBE single point of a slab, in VASP, 4 runs (28 atoms): 289 to 1,264 s each on 32 vCPUs (AMD EPYC, Intel Xeon).", "RPBE single point of a partly opened cut, in VASP, 2 runs (28 atoms): 268 to 594 s each on 32 vCPUs (AMD EPYC, Intel Xeon).", "r²SCAN+rVV10 single point of the closed cell, in VASP, 2 runs (28 atoms): 982 to 1,764 s each on 32 vCPUs (AMD EPYC, Intel Xeon).", "r²SCAN+rVV10 single point of a slab, in VASP, 4 runs (28 atoms): 476 to 1,872 s each on 32 vCPUs (AMD EPYC, Intel Xeon).", "r²SCAN+rVV10 single point of a partly opened cut, in VASP, 2 runs (28 atoms): 475 to 1,515 s each on 32 vCPUs (AMD EPYC).", "r²SCAN relaxation of the crystal with its guest, in VASP, 2 runs (28 atoms): 901 to 1,162 s each on 32 vCPUs (AMD EPYC)."]}